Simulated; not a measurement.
{"property": "local vibrational modes of a defect", "host": "monoclinic HfO₂", "formula": "HfO2", "defect": "Ca on a site of Hf paired with N on a site of O", "symbol": "Ca_Hf–N_O", "charge": "+2", "space_group_of_the_host": "P2_1/c", "series": ["Local modes of N on a site of O paired with another defect, in monoclinic HfO₂", "Local modes of Ca_Hf–N_O in monoclinic HfO₂, by charge", "Local modes of Ca_Hf–N_O(+2) across hosts"], "method": "Every value is calculated by DFT, and not measured, in the plane-wave PAW program VASP 6.6.1, and is in the meta-GGA r²SCAN unless it's under another method's name. The cell has 96 sites, on the lattice of r²SCAN in our DFT code, with one mean-value k-point, a cutoff of 500 eV and the PAW files Ca_sv_GW, Hf_sv_GW, N_GW_new and O_GW_new. Its charge has a uniform background, and its forces no correction for that. Each run began with a rough one in PBEsol, from neutral atoms, whose mismatch in charge can set off a BRMIX warning there. The form and spin that it starts from were the lowest at this charge in HSE06, in a search of many sites, shapes and spins in our DFT code, on an earlier build, in which this charge is stable for some Fermi levels. That leaves out states whose carrier spreads into the host's bands. Such a search misses a lower form in about 4% of cases. r²SCAN relaxed that start, and moved the light atom (N#1) by ±0.02 Å along three axes. The other force constants began as the perfect supercell's in r²SCAN, with guessed springs for new bonds. Those that a local mode needs were then calculated, by further moves along it, until at least 95% of it lay along calculated moves. That analysis is by our own code. To compare methods, the screened hybrid HSE06 and the GGAs PBEsol and RPBE were each set to relax the defect in that cell, and to move it there along the highest of those modes, up to three (only the highest of a degenerate set), allowing for a small change in their shape. All keep that one lattice. Each method's own would change its values. There is no dispersion term, spin–orbit coupling, temperature or zero-point expansion of the lattice.", "lab_check": "For modes of heavier atoms, r²SCAN passed a check against 45 measured lines in semiconductors, with none in an oxide. It found no mode for one. Its harmonic values of the rest were 2.0% off on average and 9% at worst, and its changes between defects in one host were 8% off, with the right sign in 269 of the 270 that were over 3%. HSE06 was about 2% off, and PBEsol and RPBE 3 to 4% too low. Over both H and heavier atoms, 45 isotope shifts were 4.6% off. Most of the measured lines were read in abstracts, reviews and tables, and no mode in a gap of the host's bands was among them.", "known_error": "In 95 defects in oxides, nitrides and other crystals with wide gaps, a cell of about twice this size changed local modes by 0.5% on average and 2.6% at most, but for one that relaxed otherwise. A 2×2×2 k-mesh changed those of about 120 defects by 0.2% on average and 3% at most. Harder PAW files at 950 eV changed 115 defects' modes by 0.5% on average and 7% at most. Moving every atom changed three defects' by at most 0.2%. A mode near a band's edge can count as local in one cell and not in another, and one can be missed if it's weakly localised, above all in a gap, or if it lies mostly on a displaced neighbour. Under 1,000 cm⁻¹ HSE06's values, which come from its forces, are now and then rough. ", "definitions": "A local mode here lies outside the perfect crystal's phonon bands (over 1% above their top, or in a gap and 2.5% clear of them), and has at least 30% of its kinetic energy on the light atoms and their neighbours. The defect's other atoms may have modes of their own, which are given apart, and only where they were calculated and lie over 2% above the bands. The point group is that of the atoms within about 3 Å of the defect, to 0.05 Å. Modes that it makes degenerate are given as one, at their mean, since the cell's shape and its k-points can split them, and can lower the point group too. Wavenumbers are harmonic unless they're called anharmonic, and are for each element's commonest isotope. Whether a mode shows in infrared absorption or Raman scattering isn't calculated. A light atom's force constants and own wavenumbers are with every other atom held, along its three principal axes, and aren't lines of a spectrum. Its quartiles are those of the wavenumbers among which its kinetic energy along that axis is shared once all atoms move. Inside the host's bands these are rough, since they rest mostly on the perfect crystal's force constants, and are no sharp lines. A small v is a vacancy.", "structure_in_r²SCAN": {"shape": "One Ca lies 0.33 Å from a 7-fold site of Hf, with 6 O at 2.11 to 2.33 Å and 1 N at 2.50 Å. One N lies between the sites, with 2 O at 1.35 to 1.38 Å, 2 Hf at 2.37 to 2.58 Å and 1 Ca at 2.50 Å. A 3-fold site of O is empty, 2.13 Å from the Ca and 2.99 Å from the N. Those two atoms are 2.50 Å apart.", "point_group": "C1", "atoms_Å": {"N#1": "0.000 0.000 0.000", "O#2": "0.324 -0.355 -1.267", "O#3": "-0.005 -1.109 0.824", "Hf#4": "-1.471 0.471 1.803", "Ca#5": "-1.166 -2.002 -0.939", "Hf#6": "2.084 0.906 -1.229"}, "largest_force_left_eV/Å": 0.008}, "electrons_in_r²SCAN": {"net_spin_μB": 1, "moments_in_the_atoms'_spheres_μB": {"N#1": 0.5, "O#2": 0.13, "O#3": 0.1}, "least_gap_within_one_spin_at_the_k_point_eV": 2.39, "energies_of_other_net_spins_above_it_unrelaxed_eV": {"3 μB": 4.57}}, "top_of_the_host's_phonon_bands_in_r²SCAN": "820 cm⁻¹, from the force constants of a perfect cell of 144 sites. Those lack the long-range field of the longest longitudinal optical waves, which may lie higher, or in a gap. Without that field a gap among the optical bands can also close, and a mode in it then isn't listed.", "local_modes": [{"r²SCAN_wavenumber_cm⁻¹": 1072, "degeneracy": 1, "lies": "31% above the host's phonon bands", "shares_of_its_kinetic_energy": {"N#1": 0.59, "O#2": 0.28, "O#3": 0.13}, "moves_for_a_longest_of_1": {"N#1": "-0.28 0.79 0.55", "O#2": "0.16 -0.29 -0.55", "O#3": "0.09 -0.41 0.14"}, "changes_of_bonds_with_those_moves": {"N#1–O#2": 1.42, "N#1–O#3": 0.71, "N#1–Hf#4": -0.75, "N#1–Ca#5": 0.73, "N#1–Hf#6": 0.21}, "isotopes_in_r²SCAN": [{"change": "¹⁵N in place of ¹⁴N at N#1", "wavenumber_cm⁻¹": 1051, "shift_cm⁻¹": -20.9}, {"change": "¹⁸O in place of ¹⁶O at O#2", "wavenumber_cm⁻¹": 1055, "shift_cm⁻¹": -16.2}], "by_method_cm⁻¹": {"r²SCAN": 1072, "HSE06": 1152, "PBEsol": 1050, "RPBE": 1031}, "methods'_range_as_%_of_their_mean": 11.3}, {"r²SCAN_wavenumber_cm⁻¹": 889, "degeneracy": 1, "lies": "8% above the host's phonon bands", "motion": "N#1 moves to and fro between O#2 and O#3, lengthening one distance as it shortens the other: an asymmetric stretch.", "shares_of_its_kinetic_energy": {"N#1": 0.53, "O#3": 0.27, "O#2": 0.11}, "moves_for_a_longest_of_1": {"N#1": "0.09 0.56 -0.82", "O#2": "-0.08 0.01 0.43", "O#3": "0.16 -0.55 0.33"}, "changes_of_bonds_with_those_moves": {"N#1–O#2": -1.07, "N#1–O#3": 1.58, "N#1–Hf#4": 0.58, "N#1–Ca#5": 0.19, "N#1–Hf#6": -0.67}, "isotopes_in_r²SCAN": [{"change": "¹⁵N in place of ¹⁴N at N#1", "wavenumber_cm⁻¹": 874, "shift_cm⁻¹": -15.6}, {"change": "¹⁸O in place of ¹⁶O at O#3", "wavenumber_cm⁻¹": 876, "shift_cm⁻¹": -13.3}], "by_method_cm⁻¹": {"r²SCAN": 889, "HSE06": 1008, "PBEsol": 894, "RPBE": 852}, "methods'_range_as_%_of_their_mean": 17.1}], "light_atoms_in_r²SCAN": [{"atom": "N#1", "neighbours_Å": {"O#2": 1.355, "O#3": 1.381, "Hf#4": 2.374, "Ca#5": 2.5, "Hf#6": 2.583}, "principal_axes": [{"axis": "0.28 -0.80 -0.53", "force_constant_eV/Å²": 38.7, "own_wavenumber_cm⁻¹": 867, "quartiles_cm⁻¹": [350, 1070, 1070]}, {"axis": "-0.11 -0.58 0.81", "force_constant_eV/Å²": 25.2, "own_wavenumber_cm⁻¹": 700, "quartiles_cm⁻¹": [250, 890, 890]}, {"axis": "0.95 0.16 0.25", "force_constant_eV/Å²": 6.21, "own_wavenumber_cm⁻¹": 347, "quartiles_cm⁻¹": [280, 320, 410]}]}], "bonds_by_method_Å": {"mean from N#1 to O#2 and O#3": {"r²SCAN": 1.368, "HSE06": 1.346, "PBEsol": 1.367, "RPBE": 1.381}}, "host_crystal": {"primitive_cell_Å": ["5.1136 0.0000 -0.0068", "0.0000 5.1816 0.0000", "-0.8647 0.0000 5.2237"], "supercell_matrices": {"96 sites": [[0, 0, -2], [2, 0, 1], [-1, -2, 0]]}}, "run_times": ["r²SCAN relaxation, force constants and local modes, in VASP, in the small cell (96 atoms): 4,878 s on 32 vCPUs (AMD EPYC).", "HSE06 relaxation and displacements, in VASP, in the small cell (96 atoms): 12,132 s on 32 vCPUs (Intel Xeon).", "PBEsol relaxation and displacements, in VASP, in the small cell (96 atoms): 1,106 s on 32 vCPUs (Intel Xeon).", "RPBE relaxation and displacements, in VASP, in the small cell (96 atoms): 2,245 s on 32 vCPUs (AMD EPYC).", "r²SCAN single point at another spin, in VASP, in the small cell (96 atoms): 218 s on 32 vCPUs (AMD EPYC)."]}